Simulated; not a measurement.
{"formula": "SrY2RhO6", "space_group": "P2_1/c", "property": "effective masses", "method": {"name": "r²SCAN without spin–orbit coupling or phonons, as the bare bands' conductivity masses, averaged over each edge's carriers at 300 K", "program": "The DFT code and BoltzTraP2 26.3.1", "known_error": "We have no test on magnets or on bands as narrow as its electrons' and holes', whose masses depend strongly on the functional, and whose real carriers often hop as small polarons."}, "notes": ["A carrier's mass is the harmonic mean over directions.", "The distance to the next band is the least at one k-point, among the states within 0.1 eV of the edge.", "The moments are held in their order, which a real crystal may have lost at 300 K. Another order, even of nearly the same energy, can halve or double a heavy mass.", "Values are capped at 50 mₑ. A heavier mass is only rough, and the interpolation's noise can make it far too light.", "The remaining notes are on the crystal's structure and ground state.", "r²SCAN can choose the wrong magnetic order, or give one to a crystal that really has none."], "caution": "Some of these results are doubtful; see the notes after them.", "structure": {"cell": {"a": 5.482, "b": 5.976, "c": 9.948, "beta": 123.19}, "sites": [["Y", "4e", 0.2126, 0.0372, 0.7198], ["Sr", "2a", 0, 0, 0], ["Rh", "2d", 0.5, 0, 0.5], ["O", "4e", 0.1644, 0.1539, 0.4762], ["O", "4e", 0.2247, 0.7378, 0.3828], ["O", "4e", 0.4273, 0.124, 0.2866]], "relaxed_in": "r²SCAN", "starting_structure": "a guess, made by putting other elements into a known structure and scaling its cell"}, "values": {"electron_mass_mₑ": 26, "electron_masses_by_direction_mₑ": {"along b": 14, "at 7° from the normal to the bc plane": 32, "at 7° from c": "over 50"}, "electron_density_of_states_mass_mₑ": 14, "effective_density_of_conduction_states_at_300_K_per_cm3": 1.3e+21, "distance_to_the_next_conduction_band_of_its_spin_eV": 0.0, "hole_mass_mₑ": 8.2, "hole_masses_by_direction_mₑ": {"at 11° from the normal to the bc plane": 5.7, "along b": 10, "at 11° from c": 11}, "hole_density_of_states_mass_mₑ": 6.0, "effective_density_of_valence_states_at_300_K_per_cm3": 3.7e+20, "distance_to_the_next_valence_band_of_its_spin_eV": 0.0}, "ground_state": {"method": "r²SCAN", "program": "dft", "energy_above_hull_meV_per_atom": 139, "magnetic_order": "antiferromagnetic"}, "notes_on_the_results": {"notes": ["Electrons: 14.3 mₑ along b, 32.0 at 7° from the normal to the bc plane and 69 at 7° from c, with a harmonic mean of 26.0. Their density-of-states mass, with all bands and valleys, is 14.0 mₑ. At the edge's own wavevector, the next band of its spin lies 0.05 eV higher. Among the states within 0.1 eV of the edge, that vertical distance falls to zero.", "The gap of these bands, 0.37 eV, is well under HSE06's, 1.87, but HSE06 can overstate the gaps of such compounds, so either may be the nearer.", "The real crystal may be a metal, without these band edges.", "The magnetic cell is twice as large as the crystal's primitive cell. That folds the bands, so the next band can be the same one, brought from another wavevector.", "The remaining notes are on the crystal's structure and ground state.", "The crystal's relaxation moved far from the starting structure.", "Without a U, the gap in r²SCAN of a compound with moments on an open d shell can be several times too narrow.", "The ground state leaves out spin–orbit coupling, which is strong on Rh, and can change or remove the moments, and with them the order and any gap."]}, "run_times": {"this_property": ["r²SCAN single point with band energies, 8 runs (40 atoms, 80 k-points, spin-polarised): from 44 s (bands at 1 k-point) to 2.4 min (bands at 160 k-points) on 16 vCPUs (AMD EPYC), summing to 14 min.", "BoltzTraP2, band interpolation and Boltzmann transport (40 atoms, 20 bands, 290 irreducible k-points): 7 s on 4 vCPUs (AMD EPYC).", "Together these used 3.6 vCPU-hours."]}}